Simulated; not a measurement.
{"formula": "CaAu2F12", "space_group": "C2", "property": "effective masses", "method": {"name": "r²SCAN+rVV10 without spin–orbit coupling or phonons, as the bare bands' conductivity masses, averaged over each edge's carriers at 300 K", "program": "The DFT code and BoltzTraP2 26.3.1"}, "notes": ["The layers lie in the ab plane.", "A carrier's mass is the harmonic mean over directions.", "The distance to the next band is the least at one k-point, among the states within 0.1 eV of the edge.", "Coordinates of k are in the reciprocal axes of the conventional cell.", "The remaining notes are on the crystal's structure and ground state.", "In our tests on compounds of Rh, Ir, Pd, Pt or Au with oxygen or a halogen, the gap in r²SCAN+rVV10 was typically 30 to 50% narrower than HSE06's, which may itself be too wide."], "caution": "Some of these results are doubtful; see the notes after them.", "values": {"electron_mass_mₑ": 6.3, "electron_masses_by_direction_mₑ": {"at 9° from [101]": 3.5, "along b": 7.9, "at 26° from [10−1]": 15}, "electron_mass_within_layers_mₑ": 8.3, "electron_density_of_states_mass_mₑ": 7.8, "effective_density_of_conduction_states_at_300_K_per_cm3": 5.5e+20, "conduction_bottom_at": "zone-boundary point k = (0, 1, 0)", "distance_to_the_next_conduction_band_eV": 0.02, "hole_mass_mₑ": 11, "hole_masses_by_direction_mₑ": {"at 7° from a": 5.8, "at 7° from the normal to the ab plane": 18, "along b": 21}, "hole_mass_within_layers_mₑ": 9.1, "hole_density_of_states_mass_mₑ": 18, "effective_density_of_valence_states_at_300_K_per_cm3": 1.9e+21, "valence_top_at": "zone-boundary point k = (0.5, 0.5, 0)", "distance_to_the_next_valence_band_eV": 0.01}, "structure": {"cell": {"a": 5.104, "b": 8.717, "c": 9.591, "beta": 100.35}, "sites": [["Ca", "2a", 0, 0, 0], ["Au", "4c", 0.0849, 0.6629, 0.2642], ["F", "4c", 0.0921, 0.5033, 0.8614], ["F", "4c", 0.1221, 0.8126, 0.8616], ["F", "4c", 0.146, 0.1734, 0.8567], ["F", "4c", 0.1865, 0.6542, 0.6277], ["F", "4c", 0.2171, 0.0135, 0.6218], ["F", "4c", 0.2414, 0.32, 0.6213]], "relaxed_in": "r²SCAN+rVV10", "starting_structure": "a guess, made by putting other elements into another crystal's structure, and relaxing or resizing it with learned potentials"}, "ground_state": {"method": "r²SCAN+rVV10", "program": "dft", "energy_above_hull_meV_per_atom": 0, "magnetic_order": "none"}, "notes_on_the_results": {"notes": ["The valence band comes within 0.02 eV of its top at the zone-boundary point k = (0, 1, 0) too.", "The gap of these bands, 2.47 eV, is well under HSE06's with spin–orbit coupling, 4.15, so their edges may be other states than the real ones, or have other shapes.", "The remaining notes are on the crystal's structure and ground state.", "The crystal's relaxation began in space group P1 with 15 atoms in the primitive cell, and ended within 0.03 Å of the higher symmetry of space group C2.", "An estimate puts this formula's other structure higher. It rests on a stored DFT result in the DFT code's r²SCAN, shifted by a fit to the scale of the DFT code's r²SCAN+rVV10. Only the shift depends on a structure that a learned potential relaxed."], "on_the_method": {"known_error": "We have no test on bands as narrow as its electrons' and holes', whose masses depend strongly on the functional, and whose real carriers often hop as small polarons."}}, "run_times": {"this_property": ["r²SCAN+rVV10 single point with band energies, 5 runs (15 atoms, 60 k-points): from 15 s (bands at 83 k-points) to 46 s (bands at 299 k-points) on 16 vCPUs (AMD EPYC), summing to 2.7 min.", "r²SCAN+rVV10 single point with band energies (15 atoms, 60 k-points, bands at 1 k-point): 20 s on 4 vCPUs (AMD EPYC).", "BoltzTraP2, band interpolation and Boltzmann transport (15 atoms, 10 bands, 478 irreducible k-points): 13 s on 4 vCPUs (Intel Xeon).", "Together these used 45 vCPU-minutes."]}}